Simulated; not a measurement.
{"formula": "Y3NCl6", "space_group": "P-1", "property": "Bader charges", "method": {"name": "r²SCAN, with Bader's analysis of the density", "program": "our DFT code", "known_error": "In our tests on over 100 crystals, our DFT code's and VASP's mean charges of an element differed by 0.01 e in the median, and by about 0.3 e at most, in perchlorates, where our DFT code's match a calculation with all the electrons."}, "notes": ["Sites are numbered by element in the order of the structure's list, and are given only where an element's atoms differ by 0.05 e or more.", "A Bader charge is not an oxidation state: in a salt it's usually smaller, and in an alloy it also counts how the atoms share the space.", "Our own script averages the atoms' charges, and gives any maximum of the density on a bond between two like atoms of a non-metal or metalloid to those atoms.", "The remaining notes are on the crystal's structure and ground state.", "The gap of a halide in r²SCAN is typically 25 to 35% too narrow, by our tests."], "structure": {"cell": {"a": 7.031, "b": 8.107, "c": 9.721, "alpha": 76.09, "beta": 70.98, "gamma": 65.71}, "sites": [["Y", "2i", 0.2623, 0.0803, 0.1252], ["Y", "2i", 0.2818, 0.0696, 0.7237], ["Y", "2i", 0.4095, 0.4094, 0.8186], ["N", "2i", 0.4068, 0.1303, 0.8803], ["Cl", "1a", 0, 0, 0], ["Cl", "1c", 0, 0.5, 0], ["Cl", "2i", 0.1652, 0.7607, 0.2879], ["Cl", "2i", 0.1761, 0.7806, 0.7061], ["Cl", "2i", 0.2864, 0.3935, 0.5944], ["Cl", "2i", 0.3025, 0.0813, 0.4093], ["Cl", "2i", 0.4637, 0.3258, 0.1057]], "relaxed_in": "r²SCAN", "starting_structure": "a guess, made by putting other elements into another crystal's structure, and relaxing or resizing it with learned potentials"}, "values": {"mean_charges_e": {"Y": 2.13, "N": -1.8, "Cl": -0.77}, "charges_of_unlike_sites_e": {"Cl1": -0.79, "Cl2": -0.8, "Cl3": -0.76, "Cl4": -0.78, "Cl5": -0.72, "Cl6": -0.76, "Cl7": -0.79}, "mean_basin_volumes_Å3": {"Y": 14.1, "N": 15.6, "Cl": 29.5}}, "ground_state": {"method": "r²SCAN", "program": "our DFT code", "energy_above_hull_meV_per_atom": 3, "magnetic_order": "none"}, "run_times": {"this_property": ["Our DFT code, r²SCAN single point with Bader charges (20 atoms, 90 k-points): 18 s on 16 vCPUs (AMD EPYC)."]}}